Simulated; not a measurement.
{"series": "The (001) films of TaP (TaAs type) whose faces are the two unlike sides of one cut, with the upper ending in Ta", "what_changes": "the thickness", "about": "These values are gathered from the members' own records, and the series may have further members that aren't given here. A pair of members is compared in the methods that have both. The methods disagree on it if two put it in opposite orders, each by more than any stated margin, and it's otherwise too close to tell if one is within that margin. Signs are counted likewise. A percentage is null where the mean size is within the margin. Agreement between methods doesn't show that they're right.", "quantities": [{"quantity": "the ballistic conductance per area along [100], in 1/(fΩ m²)", "methods_and_checks": [{"for": ["0.57 nm, of Ta2P2"], "about": "Plane-wave DFT in VASP, for perfect, free-standing cuts through the crystal, relaxed in r²SCAN in their shortest repeat, and scaled to each other method's lattice. Sizes are nominal. The ballistic conductance counts the open channels at 300 K, and isn't a resistivity. It hasn't been checked against measurements."}, {"for": ["1.14 nm, of Ta4P4", "1.71 nm, of Ta6P6", "2.28 nm, of Ta8P8", "2.85 nm, of Ta10P10", "3.99 nm, of Ta14P14"], "about": "Plane-wave DFT in VASP, for perfect, free-standing cuts through the crystal, relaxed in r²SCAN in their shortest repeat, and scaled to each other method's lattice. PBEsol+SOC has spin–orbit coupling. Sizes are nominal. The ballistic conductance counts the open channels at 300 K, and isn't a resistivity. It hasn't been checked against measurements."}], "members": [{"member": "0.57 nm, of Ta2P2", "note": "It has moments in r²SCAN, unlike the bulk in these runs. r²SCAN tends to overestimate a metal's moments, so they may be too large or spurious. The methods differ by over half on the largest moment, which is part of their spread.", "r²SCAN": 0.361, "PBEsol": 0.739, "RPBE": 0.681}, {"member": "1.14 nm, of Ta4P4", "note": "It has moments in r²SCAN, unlike the bulk in these runs. r²SCAN tends to overestimate a metal's moments, so they may be too large or spurious. The methods differ by over half on the largest moment, which is part of their spread.", "r²SCAN": 0.331, "PBEsol": 0.703, "RPBE": 0.48, "PBEsol+SOC": 0.651}, {"member": "1.71 nm, of Ta6P6", "note": "It has moments in r²SCAN, unlike the bulk in these runs. r²SCAN tends to overestimate a metal's moments, so they may be too large or spurious. The methods differ by over half on the largest moment, which is part of their spread.", "r²SCAN": 0.326, "PBEsol": 0.516, "RPBE": 0.362, "PBEsol+SOC": 0.467}, {"member": "2.28 nm, of Ta8P8", "note": "It has moments in r²SCAN, unlike the bulk in these runs. r²SCAN tends to overestimate a metal's moments, so they may be too large or spurious. The methods differ by over half on the largest moment, which is part of their spread.", "r²SCAN": 0.272, "PBEsol": 0.408, "RPBE": 0.293, "PBEsol+SOC": 0.368}, {"member": "2.85 nm, of Ta10P10", "note": "It has moments in r²SCAN, unlike the bulk in these runs. r²SCAN tends to overestimate a metal's moments, so they may be too large or spurious. The methods differ by over half on the largest moment, which is part of their spread.", "r²SCAN": 0.233, "PBEsol": 0.346, "RPBE": 0.251, "PBEsol+SOC": 0.312}, {"member": "3.99 nm, of Ta14P14", "note": "It has moments in r²SCAN, unlike the bulk in these runs. r²SCAN tends to overestimate a metal's moments, so they may be too large or spurious. The methods differ by over half on the largest moment, which is part of their spread.", "r²SCAN": 0.183, "PBEsol": 0.26, "RPBE": 0.193, "PBEsol+SOC": 0.234}], "agreement": {"margin": 0.001, "all methods": {"on_each_member's_sign": {"agree": 6, "disagree": 0}, "on_each_pair's_order": {"agree": 15, "disagree": 0}}, "PBEsol against r²SCAN": {"on_each_member's_sign": {"agree": 6, "disagree": 0}, "on_each_pair's_order": {"agree": 15, "disagree": 0}, "mean_difference": 0.211, "mean_absolute_difference_as_percent_of_the_mean_size": 74.2, "mean_absolute_difference_in_changes_between_members_as_percent_of_their_mean_size": 188.7}, "RPBE against r²SCAN": {"on_each_member's_sign": {"agree": 6, "disagree": 0}, "on_each_pair's_order": {"agree": 15, "disagree": 0}, "mean_difference": 0.0923, "mean_absolute_difference_as_percent_of_the_mean_size": 32.5, "mean_absolute_difference_in_changes_between_members_as_percent_of_their_mean_size": 158.2}, "PBEsol+SOC against r²SCAN": {"on_each_member's_sign": {"agree": 5, "disagree": 0}, "on_each_pair's_order": {"agree": 10, "disagree": 0}, "mean_difference": 0.137, "mean_absolute_difference_as_percent_of_the_mean_size": 51.1, "mean_absolute_difference_in_changes_between_members_as_percent_of_their_mean_size": 154.2}}}, {"quantity": "the ballistic conductance per area along [010], in 1/(fΩ m²)", "methods_and_checks": [{"for": ["0.57 nm, of Ta2P2"], "about": "Plane-wave DFT in VASP, for perfect, free-standing cuts through the crystal, relaxed in r²SCAN in their shortest repeat, and scaled to each other method's lattice. Sizes are nominal. The ballistic conductance counts the open channels at 300 K, and isn't a resistivity. It hasn't been checked against measurements."}, {"for": ["1.14 nm, of Ta4P4", "1.71 nm, of Ta6P6", "2.28 nm, of Ta8P8", "2.85 nm, of Ta10P10", "3.99 nm, of Ta14P14"], "about": "Plane-wave DFT in VASP, for perfect, free-standing cuts through the crystal, relaxed in r²SCAN in their shortest repeat, and scaled to each other method's lattice. PBEsol+SOC has spin–orbit coupling. Sizes are nominal. The ballistic conductance counts the open channels at 300 K, and isn't a resistivity. It hasn't been checked against measurements."}], "members": [{"member": "0.57 nm, of Ta2P2", "note": "It has moments in r²SCAN, unlike the bulk in these runs. r²SCAN tends to overestimate a metal's moments, so they may be too large or spurious. The methods differ by over half on the largest moment, which is part of their spread.", "r²SCAN": 0.392, "PBEsol": 0.662, "RPBE": 0.676}, {"member": "1.14 nm, of Ta4P4", "note": "It has moments in r²SCAN, unlike the bulk in these runs. r²SCAN tends to overestimate a metal's moments, so they may be too large or spurious. The methods differ by over half on the largest moment, which is part of their spread.", "r²SCAN": 0.269, "PBEsol": 0.444, "RPBE": 0.404, "PBEsol+SOC": 0.435}, {"member": "1.71 nm, of Ta6P6", "note": "It has moments in r²SCAN, unlike the bulk in these runs. r²SCAN tends to overestimate a metal's moments, so they may be too large or spurious. The methods differ by over half on the largest moment, which is part of their spread.", "r²SCAN": 0.29, "PBEsol": 0.398, "RPBE": 0.341, "PBEsol+SOC": 0.361}, {"member": "2.28 nm, of Ta8P8", "note": "It has moments in r²SCAN, unlike the bulk in these runs. r²SCAN tends to overestimate a metal's moments, so they may be too large or spurious. The methods differ by over half on the largest moment, which is part of their spread.", "r²SCAN": 0.245, "PBEsol": 0.302, "RPBE": 0.272, "PBEsol+SOC": 0.284}, {"member": "2.85 nm, of Ta10P10", "note": "It has moments in r²SCAN, unlike the bulk in these runs. r²SCAN tends to overestimate a metal's moments, so they may be too large or spurious. The methods differ by over half on the largest moment, which is part of their spread.", "r²SCAN": 0.209, "PBEsol": 0.267, "RPBE": 0.234, "PBEsol+SOC": 0.245}, {"member": "3.99 nm, of Ta14P14", "note": "It has moments in r²SCAN, unlike the bulk in these runs. r²SCAN tends to overestimate a metal's moments, so they may be too large or spurious. The methods differ by over half on the largest moment, which is part of their spread.", "r²SCAN": 0.172, "PBEsol": 0.203, "RPBE": 0.182, "PBEsol+SOC": 0.187}], "agreement": {"margin": 0.001, "all methods": {"on_each_member's_sign": {"agree": 6, "disagree": 0}, "on_each_pair's_order": {"agree": 14, "disagree": 1}}, "PBEsol against r²SCAN": {"on_each_member's_sign": {"agree": 6, "disagree": 0}, "on_each_pair's_order": {"agree": 14, "disagree": 1}, "mean_difference": 0.117, "mean_absolute_difference_as_percent_of_the_mean_size": 44.3, "mean_absolute_difference_in_changes_between_members_as_percent_of_their_mean_size": 117.0}, "RPBE against r²SCAN": {"on_each_member's_sign": {"agree": 6, "disagree": 0}, "on_each_pair's_order": {"agree": 14, "disagree": 1}, "mean_difference": 0.0887, "mean_absolute_difference_as_percent_of_the_mean_size": 33.7, "mean_absolute_difference_in_changes_between_members_as_percent_of_their_mean_size": 126.1}, "PBEsol+SOC against r²SCAN": {"on_each_member's_sign": {"agree": 5, "disagree": 0}, "on_each_pair's_order": {"agree": 9, "disagree": 1}, "mean_difference": 0.0654, "mean_absolute_difference_as_percent_of_the_mean_size": 27.6, "mean_absolute_difference_in_changes_between_members_as_percent_of_their_mean_size": 113.9}}}, {"quantity": "the excess energy over the bulk and any surplus element, for the nominal surface, as a mean of both faces, in J/m²", "methods_and_checks": [{"for": ["0.57 nm, of Ta2P2"], "about": "Plane-wave DFT in VASP, for perfect, free-standing cuts through the crystal, relaxed in r²SCAN in their shortest repeat, and scaled to each other method's lattice. Sizes are nominal. The ballistic conductance counts the open channels at 300 K, and isn't a resistivity. It hasn't been checked against measurements."}, {"for": ["1.14 nm, of Ta4P4", "1.71 nm, of Ta6P6", "2.28 nm, of Ta8P8", "2.85 nm, of Ta10P10", "3.99 nm, of Ta14P14"], "about": "Plane-wave DFT in VASP, for perfect, free-standing cuts through the crystal, relaxed in r²SCAN in their shortest repeat, and scaled to each other method's lattice. PBEsol+SOC has spin–orbit coupling. Sizes are nominal. The ballistic conductance counts the open channels at 300 K, and isn't a resistivity. It hasn't been checked against measurements."}], "members": [{"member": "0.57 nm, of Ta2P2", "note": "It has moments in r²SCAN, unlike the bulk in these runs. r²SCAN tends to overestimate a metal's moments, so they may be too large or spurious. The methods differ by over half on the largest moment, which is part of their spread.", "r²SCAN": 2.6, "PBEsol": 2.78, "RPBE": 2.3}, {"member": "1.14 nm, of Ta4P4", "note": "It has moments in r²SCAN, unlike the bulk in these runs. r²SCAN tends to overestimate a metal's moments, so they may be too large or spurious. The methods differ by over half on the largest moment, which is part of their spread.", "r²SCAN": 2.59, "PBEsol": 2.75, "RPBE": 2.27}, {"member": "1.71 nm, of Ta6P6", "note": "It has moments in r²SCAN, unlike the bulk in these runs. r²SCAN tends to overestimate a metal's moments, so they may be too large or spurious. The methods differ by over half on the largest moment, which is part of their spread.", "r²SCAN": 2.59, "PBEsol": 2.75, "RPBE": 2.27}, {"member": "2.28 nm, of Ta8P8", "note": "It has moments in r²SCAN, unlike the bulk in these runs. r²SCAN tends to overestimate a metal's moments, so they may be too large or spurious. The methods differ by over half on the largest moment, which is part of their spread.", "r²SCAN": 2.59, "PBEsol": 2.75, "RPBE": 2.27}, {"member": "2.85 nm, of Ta10P10", "note": "It has moments in r²SCAN, unlike the bulk in these runs. r²SCAN tends to overestimate a metal's moments, so they may be too large or spurious. The methods differ by over half on the largest moment, which is part of their spread.", "r²SCAN": 2.58, "PBEsol": 2.75, "RPBE": 2.27}, {"member": "3.99 nm, of Ta14P14", "note": "It has moments in r²SCAN, unlike the bulk in these runs. r²SCAN tends to overestimate a metal's moments, so they may be too large or spurious. The methods differ by over half on the largest moment, which is part of their spread.", "r²SCAN": 2.58, "PBEsol": 2.74, "RPBE": 2.27}], "agreement": {"margin": 0.03, "all methods": {"on_each_member's_sign": {"agree": 6, "disagree": 0}, "on_each_pair's_order": {"agree": 0, "disagree": 0, "too_close_to_tell": 15}}, "PBEsol against r²SCAN": {"on_each_member's_sign": {"agree": 6, "disagree": 0}, "on_each_pair's_order": {"agree": 0, "disagree": 0, "too_close_to_tell": 15}, "mean_difference": 0.165, "mean_absolute_difference_as_percent_of_the_mean_size": 6.4, "mean_absolute_difference_in_changes_between_members_as_percent_of_their_mean_size": null}, "RPBE against r²SCAN": {"on_each_member's_sign": {"agree": 6, "disagree": 0}, "on_each_pair's_order": {"agree": 0, "disagree": 0, "too_close_to_tell": 15}, "mean_difference": -0.313, "mean_absolute_difference_as_percent_of_the_mean_size": 12.1, "mean_absolute_difference_in_changes_between_members_as_percent_of_their_mean_size": null}}}]}